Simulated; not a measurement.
{"series": "Selective deposition: Hf(NEtMe)₄ [tetrakis(ethylmethylamido)hafnium] on a layer of each inhibitor on bare Cu(111)", "what_changes": "the inhibitor", "about": "These values are gathered from the members' own records, and the series may have further members that aren't given here. A pair of members is compared in the methods that have both. The methods disagree on it if two put it in opposite orders, each by more than any stated margin, and it's otherwise too close to tell if one is within that margin. Signs are counted likewise. A percentage is null where the mean size is within the margin. Agreement between methods doesn't show that they're right.", "quantities": [{"quantity": "the whole precursor's adsorption energy on the full layer, in eV", "methods_and_checks": ["Plane-wave PAW DFT on slabs in the DFT code. Learned potentials proposed the structures, r²SCAN+rVV10 converged them, and any other method is a single point on those. Energies have no zero-point terms. Each member has the fastest of its searched reactions, by transition-state theory at 250 °C and 10 Pa, so the sort can change along the series. A product can fall back until its by-product leaves, or until a further step uses it up, which is assumed to take a second. An H atom that splits off an arriving molecule on a metal is assumed not to return. The layer is one packing in a small periodic cell, on an ideal slab, and a missing molecule repeats in every cell. A real layer has a range of gaps, and boundaries and dirt, and can spread aside to make room. A co-reactant can also change it, as by hydrolysing a silane's remaining ligands. So these numbers don't say whether a real film grows. No barrier in a layer has been checked against a measurement. Forty cases on layers were searched again, from another seed and with twice the effort. In r²SCAN+rVV10, 76 bound states moved by 0.06 eV on average (5% of the binding), and three were lower by 0.2 to 0.9 eV. 126 reactions' tops moved by 0.15 eV (13% of their mean distance from the gas's level): 12 were lower by 0.2 to 1.3 eV, and 14 higher by 0.2 to 1.0. So the fastest rate at 250 °C moved over a hundredfold on 17 of 75 faces. Both searches share their potentials and their rules for sites, and can miss the same path. These are calculated steps on ideal slabs, and no forecast of whether or where a film grows, even where the methods agree. A rule that we built on such steps called 22 of 50 published cases of selective deposition rightly (44%), where always saying “no selectivity” gets 25."], "members": [{"member": "AcOH [acetic acid]", "r²SCAN+rVV10": -0.6, "rev-vdW-DF2": -0.5, "optB88-vdW": -0.81}, {"member": "BuSH [butanethiol]", "rev-vdW-DF2": -0.53, "optB88-vdW": -0.84}, {"member": "EtOH [ethanol]", "r²SCAN+rVV10": -0.73, "rev-vdW-DF2": -0.63, "optB88-vdW": -0.97}, {"member": "aniline", "r²SCAN+rVV10": -0.7, "rev-vdW-DF2": -0.61, "optB88-vdW": -0.92}, {"member": "hexyne [3-hexyne]", "r²SCAN+rVV10": -0.81, "rev-vdW-DF2": -0.67, "optB88-vdW": -1.03}, {"member": "pyridine", "r²SCAN+rVV10": -0.74, "rev-vdW-DF2": -0.64, "optB88-vdW": -0.95}]}, {"quantity": "the energy of the fastest reaction's top on the full layer, from the reactants, in eV"}, {"quantity": "the whole precursor's adsorption energy on the layer with one molecule missing, in eV", "methods_and_checks": ["Plane-wave PAW DFT on slabs in the DFT code. Learned potentials proposed the structures, r²SCAN+rVV10 converged them, and any other method is a single point on those. Energies have no zero-point terms. Each member has the fastest of its searched reactions, by transition-state theory at 250 °C and 10 Pa, so the sort can change along the series. A product can fall back until its by-product leaves, or until a further step uses it up, which is assumed to take a second. An H atom that splits off an arriving molecule on a metal is assumed not to return. The layer is one packing in a small periodic cell, on an ideal slab, and a missing molecule repeats in every cell. A real layer has a range of gaps, and boundaries and dirt, and can spread aside to make room. A co-reactant can also change it, as by hydrolysing a silane's remaining ligands. So these numbers don't say whether a real film grows. No barrier in a layer has been checked against a measurement. Forty cases on layers were searched again, from another seed and with twice the effort. In r²SCAN+rVV10, 76 bound states moved by 0.06 eV on average (5% of the binding), and three were lower by 0.2 to 0.9 eV. 126 reactions' tops moved by 0.15 eV (13% of their mean distance from the gas's level): 12 were lower by 0.2 to 1.3 eV, and 14 higher by 0.2 to 1.0. So the fastest rate at 250 °C moved over a hundredfold on 17 of 75 faces. Both searches share their potentials and their rules for sites, and can miss the same path. These are calculated steps on ideal slabs, and no forecast of whether or where a film grows, even where the methods agree. A rule that we built on such steps called 22 of 50 published cases of selective deposition rightly (44%), where always saying “no selectivity” gets 25."], "members": [{"member": "AcOH [acetic acid]", "r²SCAN+rVV10": -0.79, "rev-vdW-DF2": -0.62, "optB88-vdW": -0.98}, {"member": "BuSH [butanethiol]", "r²SCAN+rVV10": -0.68, "optB88-vdW": -0.93}, {"member": "EtOH [ethanol]", "r²SCAN+rVV10": -0.96, "rev-vdW-DF2": -0.82, "optB88-vdW": -1.23}, {"member": "aniline", "r²SCAN+rVV10": -0.73, "rev-vdW-DF2": -0.66, "optB88-vdW": -1.0}, {"member": "hexyne [3-hexyne]", "r²SCAN+rVV10": -1.08, "rev-vdW-DF2": -0.91, "optB88-vdW": -1.31}, {"member": "pyridine", "r²SCAN+rVV10": -1.14, "rev-vdW-DF2": -0.89, "optB88-vdW": -1.31}]}, {"quantity": "the energy of the fastest reaction's top on the layer with one molecule missing, from the reactants, in eV"}]}